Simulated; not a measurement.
{"material": "Amm2 BaTiO₃(100) on Pnma CaSnO₃(010)", "family": "junctions of semiconductors and insulators", "design": {"substrate": "CaSnO3", "film": "BaTiO3 Amm2", "fit": 1}, "method": "One abrupt interface between two stoichiometric slabs in vacuum, at 0 K, with the film strained to the substrate. The bulk runs that line the slabs up are on that build too, but HSE06's edges are from an earlier one, and keep the places that they have there against the middle of r²SCAN+rVV10's gap. Indices are on the axes of each space group's standard setting. Each crystal was relaxed beforehand in r²SCAN+rVV10 in VASP. The learned potential PET-MAD ranked its faces and endings, and with D3 chose the arrangement, and but for magnetic metals and some other magnets set the film's thinning and inner displacements and each slab's far face, which DFT at first holds as they are. On earlier builds of our DFT code (PAW, 480 eV, dipole correction), r²SCAN+rVV10 first relaxed up to 6 Å on each side of the interface, and the same atoms of each slab alone, for up to three pairs of endings. The reported pair is the one that then had the highest work of separation less the cost of its two cuts, which is the potential's less what the bare slabs gain in DFT. Our DFT code's own optimiser moved every atom of the film, in the joined cell and alone, and the substrate's outer layers in the joined cell. The bare substrate stayed as it was. Band edges are those of the unstrained bulk crystals in HSE06, plus any spin–orbit shift, lined up by the atoms' potentials in each slab's middle, and followed to the interface along any field there. The spin–orbit shifts of CaSnO₃ and BaTiO₃ are from r²SCAN in VASP.", "check_against_measurements": {"summary": "The valence offsets were compared with published measurements on 103 pairs, whatever face was measured, and the conduction offsets on 40, many of them derived from measured gaps. They were 0.91 and 0.93 eV off (root mean square). Half of the valence offsets were within 0.38 eV, but 19 missed by over 1 eV, and the worst by 3.9 eV. Sorted afterwards, those with a face that is said to be made neutral by a partly filled plane, or with a warning of a field, did no better than predicting no change, and those with a gap of over 6 eV were about 1.2 eV off. The work and the dipole are unchecked. About a fifth of the library was added after this comparison: most of its magnets, ordered alloys and semimetals, every crystal of over 24 atoms, and those with Pr, Nd or a noble gas.", "properties": {"valence offset": {"bar": "missed, with a mean error in a change of 0.92 eV, against a bar of 0.35 and 1.76 for predicting no change", "least_change_taken_as_resolved": "0.95 eV"}, "conduction offset": {"bar": "missed, with a mean error in a change of 0.70 eV, against a bar of 0.35 and 1.42 for predicting no change", "least_change_taken_as_resolved": "0.95 eV"}}}, "warnings": ["Nothing tests how far the two crystals would react in time, or whether this interface could be grown. Other faces, endings or oxygen contents can give very different values."], "caution": "Some of these results are doubtful; see the notes after them.", "substrate": {"formula": "CaSnO3", "space_group": "Pnma", "lattice_lengths_A": [5.683, 7.885, 5.51], "face": "(010)", "cells_in_the_ending": 1, "outer_planes_before_relaxing": "Ca₂O₂, O₂ at 1.5 Å, Sn₂ at 2.0 Å, O₂ at 2.4 Å", "on_the_relaxed_bare_face": "each element's outermost atom lies at a depth of 0.0 Å for O, 0.2 Å for Ca and 2.0 Å for Sn", "hse06_gap_eV": 4.21, "r2scan_rvv10_gap_without_spin_orbit_coupling_eV": 3.26, "spin_orbit_coupling_included": true, "bare_ionisation_energy_eV": 6.07, "bare_electron_affinity_eV": 1.87}, "film": {"formula": "BaTiO3", "space_group": "Amm2", "lattice_lengths_A": [3.972, 5.668, 5.683], "face": "(100)", "cells_in_the_ending": 1, "outer_planes_before_relaxing": "TiO₂, BaO at 2.0 Å", "on_the_relaxed_bare_face": "each element's outermost atom lies at a depth of 0.0 Å for O, 0.1 Å for Ti and 1.9 Å for Ba", "note": "The lattice lengths are the unstrained crystal's, and the bare levels the strained film's.", "hse06_gap_eV": 3.52, "r2scan_rvv10_gap_without_spin_orbit_coupling_eV": 2.44, "spin_orbit_coupling_included": true, "bare_ionisation_energy_eV": 7.46, "bare_electron_affinity_eV": 3.95}, "fit": "2 cells of BaTiO₃(100) on 1 of CaSnO₃(010), with [010] along [001], in 31.3 Å² and 100 atoms; the film is strained by +0.0% and −2.8% in the plane, and started at +2.6% along its normal", "values": {"valence_offset_eV": 0.72, "conduction_offset_eV": 0.02, "work_of_separation_J_per_m2": 2.91, "shortest_distance_across_A": 1.93, "interface_dipole_eV": 2.11, "alignment": "between types I and II, as the two conduction edges are nearly level"}, "standard_errors": {}, "definitions": {"valence_offset_eV": "The film's valence edge less the substrate's.", "conduction_offset_eV": "The film's conduction edge less the substrate's.", "work_of_separation_J_per_m2": "The energy to part the interface into two relaxed slabs, with the film still strained.", "shortest_distance_across_A": "The shortest distance between an atom of the substrate and one of the film.", "interface_dipole_eV": "How far joining raises the film's levels against the substrate's, from where a common vacuum level puts them."}, "search": ["the learned potential PET-MAD, with D3's dispersion, relaxed 64 placings of 4 pairs of endings, and has a work of separation of 2.98 J/m² for this one", "CaSnO₃ ends, before relaxing and in one cell of its face, in Ca₂O₂, O₂ at 1.5 Å, Sn₂ at 2.0 Å, O₂ at 2.4 Å", "BaTiO₃ ends, before relaxing and in one cell of its face, in TiO₂, BaO at 2.0 Å"], "other_endings": ["ranked 0.47 J/m² behind, while the films were nearly rigid, was the pair with CaSnO₃ ending in O₂, Sn₂ at 0.4 Å, O₂ at 0.9 Å, Ca₂O₂ at 2.4 Å and BaTiO₃ ending in BaO, TiO₂ at 2.0 Å", "ranked 0.78 J/m² behind, while the films were nearly rigid, was the pair with CaSnO₃ ending in O₂, Sn₂ at 0.4 Å, O₂ at 0.9 Å, Ca₂O₂ at 2.4 Å", "only the first pair of endings had its film freed, so the others' values aren't given"], "bonding": "shortest distance across 1.93 Å (Ti–O, the film's atom first); contacts within 1.17 times their covalent radii and 0.7 Å of both atoms' shortest: Ti–O 6.4 per nm² at 1.93 Å, O–Ca 19.2 per nm² at 2.45–2.65 Å", "structure": {"cell_A": [[5.51, 0.0, 0.0], [0.0, 5.683, 0.0], [0.0, 0.0, 51.2]], "symbols": "O O Sn Sn O O Ca Ca O O O O Sn Sn O O Ca Ca O O O O Sn Sn O O Ca Ca O O O O Sn Sn O O Ca Ca O O O O Sn Sn O O Ca Ca O O Ba O Ti O O Ba O Ti O O Ba O Ti O O Ba O Ti O O Ba O Ti O O Ba O Ti O O Ba O Ti O O Ba O Ti O O Ba O Ti O O Ba O Ti O O", "substrate_atoms": 50, "positions_from_the_learned_potential_A": [[3.77, 1.11, 6.51], [4.5, 3.95, 6.51], [2.85, 2.87, 6.93], [5.42, 0.03, 6.93], [1.58, 4.45, 7.26], [1.17, 1.61, 7.26], [2.65, 0.29, 8.8], [0.1, 3.13, 8.8], [3.33, 2.62, 8.88], [4.93, 5.47, 8.88], [1.09, 1.69, 10.38], [1.66, 4.53, 10.38], [5.51, 5.68, 10.84], [2.75, 2.84, 10.84], [4.42, 3.98, 11.26], [3.84, 1.14, 11.26], [2.83, 5.38, 12.81], [5.43, 2.54, 12.81], [2.19, 3.06, 12.81], [0.57, 0.22, 12.81], [3.84, 1.14, 14.35], [4.42, 3.98, 14.35], [2.76, 2.84, 14.78], [0.0, 0.0, 14.78], [1.67, 4.54, 15.2], [1.09, 1.7, 15.2], [2.68, 0.31, 16.75], [0.08, 3.15, 16.75], [3.32, 2.62, 16.75], [4.94, 5.47, 16.75], [1.09, 1.7, 18.3], [1.67, 4.54, 18.3], [0.0, 0.0, 18.72], [2.76, 2.84, 18.72], [4.42, 3.98, 19.15], [3.84, 1.14, 19.15], [2.84, 5.38, 20.72], [5.43, 2.54, 20.72], [2.17, 3.06, 20.68], [0.58, 0.22, 20.68], [3.85, 1.16, 22.22], [4.41, 4.0, 22.23], [2.74, 2.84, 22.65], [0.02, 0.0, 22.65], [1.71, 4.59, 23.05], [1.04, 1.75, 23.05], [2.72, 0.26, 24.73], [0.02, 3.1, 24.72], [3.21, 2.65, 24.61], [5.06, 5.5, 24.61], [5.51, 2.83, 44.66], [5.5, 5.67, 44.69], [5.5, 5.68, 42.81], [4.13, 1.41, 42.75], [1.37, 1.41, 42.75], [0.0, 2.84, 40.69], [5.5, 5.67, 40.67], [0.02, 0.02, 38.8], [4.12, 1.4, 38.63], [1.35, 1.38, 38.63], [0.0, 2.84, 36.68], [5.5, 5.67, 36.54], [0.02, 0.02, 34.73], [4.12, 1.4, 34.55], [1.35, 1.38, 34.55], [0.0, 2.84, 32.6], [5.5, 5.67, 32.46], [5.51, 0.07, 30.58], [4.14, 1.38, 30.49], [1.38, 1.37, 30.53], [5.51, 2.86, 28.55], [0.07, 5.65, 28.45], [5.46, 0.13, 26.51], [4.04, 1.28, 26.62], [1.25, 1.46, 26.26], [2.75, 5.68, 44.66], [2.75, 2.83, 44.69], [2.75, 2.84, 42.81], [1.37, 4.25, 42.75], [4.13, 4.25, 42.75], [2.76, 5.68, 40.69], [2.75, 2.83, 40.67], [2.78, 2.86, 38.8], [1.36, 4.25, 38.63], [4.1, 4.22, 38.63], [2.76, 0.0, 36.68], [2.74, 2.83, 36.54], [2.78, 2.86, 34.73], [1.36, 4.25, 34.55], [4.1, 4.22, 34.55], [2.76, 0.0, 32.6], [2.74, 2.83, 32.46], [2.74, 2.91, 30.58], [1.37, 4.21, 30.53], [4.12, 4.22, 30.49], [2.75, 0.01, 28.55], [2.67, 2.81, 28.45], [2.8, 2.97, 26.51], [1.5, 4.3, 26.26], [4.22, 4.12, 26.62]], "relaxed_positions_A": [[3.77, 1.11, 6.51], [4.5, 3.95, 6.51], [2.85, 2.87, 6.93], [5.42, 0.03, 6.93], [1.58, 4.45, 7.26], [1.17, 1.61, 7.26], [2.65, 0.29, 8.8], [0.1, 3.13, 8.8], [3.33, 2.62, 8.88], [4.93, 5.47, 8.88], [1.09, 1.69, 10.38], [1.66, 4.53, 10.38], [5.51, 5.68, 10.84], [2.75, 2.84, 10.84], [4.42, 3.98, 11.26], [3.84, 1.14, 11.26], [2.83, 5.38, 12.81], [5.43, 2.54, 12.81], [2.19, 3.06, 12.81], [0.57, 0.22, 12.81], [3.84, 1.14, 14.35], [4.42, 3.98, 14.35], [2.76, 2.84, 14.78], [0.0, 0.0, 14.78], [1.67, 4.54, 15.2], [1.09, 1.7, 15.2], [2.68, 0.31, 16.75], [0.08, 3.15, 16.75], [3.32, 2.62, 16.75], [4.94, 5.47, 16.75], [1.09, 1.7, 18.3], [1.67, 4.54, 18.3], [0.0, 0.0, 18.72], [2.76, 2.84, 18.72], [4.42, 3.98, 19.15], [3.84, 1.14, 19.15], [2.84, 5.38, 20.7], [5.42, 2.54, 20.7], [2.17, 3.07, 20.68], [0.58, 0.22, 20.68], [3.84, 1.14, 22.25], [4.42, 3.98, 22.25], [2.73, 2.84, 22.64], [0.02, -0.01, 22.64], [1.7, 4.57, 23.07], [1.05, 1.73, 23.07], [2.73, 0.26, 24.69], [0.02, 3.1, 24.69], [3.19, 2.66, 24.62], [5.06, 5.5, 24.62], [5.51, 2.82, 44.45], [5.5, 5.65, 44.48], [5.51, 5.67, 42.57], [4.13, 1.39, 42.56], [1.37, 1.39, 42.56], [-0.0, 2.83, 40.5], [5.5, 5.64, 40.52], [-0.0, 0.06, 38.52], [4.14, 1.35, 38.52], [1.36, 1.36, 38.52], [-0.0, 2.84, 36.51], [5.51, 5.64, 36.51], [-0.01, 0.06, 34.51], [4.14, 1.35, 34.51], [1.36, 1.35, 34.51], [-0.0, 2.84, 32.51], [5.5, 5.64, 32.51], [5.51, 0.06, 30.5], [4.14, 1.36, 30.48], [1.37, 1.35, 30.53], [5.51, 2.84, 28.52], [0.06, 5.64, 28.5], [5.46, 0.11, 26.48], [4.07, 1.3, 26.63], [1.29, 1.41, 26.29], [2.75, 5.66, 44.45], [2.75, 2.81, 44.48], [2.76, 2.83, 42.57], [1.37, 4.23, 42.56], [4.12, 4.23, 42.56], [2.75, 5.67, 40.5], [2.75, 2.8, 40.52], [2.75, 2.9, 38.52], [1.38, 4.2, 38.52], [4.12, 4.2, 38.52], [2.75, 0.0, 36.51], [2.75, 2.79, 36.51], [2.75, 2.9, 34.51], [1.38, 4.19, 34.51], [4.12, 4.19, 34.51], [2.75, 0.0, 32.51], [2.76, 2.79, 32.51], [2.75, 2.9, 30.5], [1.38, 4.19, 30.53], [4.11, 4.2, 30.48], [2.74, 0.0, 28.52], [2.69, 2.8, 28.5], [2.8, 2.95, 26.48], [1.46, 4.25, 26.29], [4.19, 4.14, 26.63]], "largest_force_eV_per_A": 0.019}, "notes_on_the_results": {"warnings": ["The film is thin, and has vacuum above it, so one under an electrode could keep more polarisation. Where the cell is wide enough, it may have lost its field by splitting into columns that are polarised in opposite directions, in a pattern that depends on the cell and can differ between the joined cell and the film alone. The comparison with measurements had nearly rigid films, and doesn't test a freed one.", "The pairs of endings were ranked with nearly rigid films, and another could come first if its film were freed too. The standard errors don't allow for that, or for a tie."]}, "run_times": ["structure search with the learned potential PET-MAD and D3 (100 atoms): 306 s on 16 vCPUs (AMD EPYC).", "r²SCAN+rVV10 potentials and edges of a bulk crystal in our DFT code, 2 runs (5 to 20 atoms): 6 to 17 s each on 16 vCPUs (AMD EPYC, Intel Xeon).", "HSE06 band edges of a bulk crystal in our DFT code (20 atoms): 8 s on 60 vCPUs (AMD EPYC).", "HSE06 band edges of a bulk crystal in our DFT code (5 atoms): 19 s on 16 vCPUs (Intel Xeon).", "r²SCAN+rVV10 relaxation of a slab in our DFT code, 4 runs (50 to 100 atoms): 872 to 5,966 s each on 16 vCPUs (AMD EPYC, Intel Xeon).", "r²SCAN+rVV10 single point of a slab in our DFT code, 3 runs (50 to 100 atoms): 89 to 659 s each on 16 vCPUs (AMD EPYC).", "r²SCAN+rVV10 relaxation of a slab in our DFT code, 4 runs (50 to 100 atoms): 69 to 413 s each on 16 vCPUs (AMD EPYC, Intel Xeon).", "r²SCAN+rVV10 single point of a slab in our DFT code, 4 runs (50 to 100 atoms): 16 to 186 s each on 16 vCPUs (AMD EPYC, Intel Xeon).", "r²SCAN+rVV10 single point of a slab in our DFT code, 2 runs (100 atoms): 78 to 118 s each on 16 vCPUs (AMD EPYC, Intel Xeon).", "r²SCAN+rVV10 single point of a slab in our DFT code, 3 runs (50 atoms): 44 to 84 s each on 8 vCPUs (Intel Xeon).", "potentials and band edges of a bulk crystal in our DFT code, in r²SCAN+rVV10, 2 runs (5 to 20 atoms): 5 s each on 16 vCPUs (AMD EPYC).", "r²SCAN+rVV10 relaxation of a slab in our DFT code, by its own optimiser, 2 runs (50 to 100 atoms): 137 to 894 s each on 32 vCPUs (Intel Xeon).", "HSE06 band edges of CaSnO₃, at listed points and over the zone, in our DFT code (20 atoms): 18 s on 16 vCPUs (Intel Xeon).", "HSE06 band edges of BaTiO₃, at listed points and over the zone, in our DFT code (5 atoms): 12 s on 16 vCPUs (Intel Xeon)."]}